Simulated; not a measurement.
{"property": "local vibrational modes of a defect", "host": "hafnon, HfSiO₄", "formula": "HfSiO4", "defect": "N on a site of O paired with an interstitial H", "symbol": "N_O–H_i", "charge": "+2", "space_group_of_the_host": "I4_1/amd", "series": ["Local modes of an interstitial H paired with another defect, in hafnon, HfSiO₄", "Local modes of N_O–H_i in hafnon, HfSiO₄, by charge", "Local modes of N_O–H_i(+2) across hosts"], "method": "Every value is calculated by DFT, and not measured, in the plane-wave PAW program VASP 6.6.1, and is in the meta-GGA r²SCAN unless it's under another method's name. The cell has 96 sites, on the lattice of r²SCAN in our DFT code, with one mean-value k-point, a cutoff of 500 eV and the PAW files H_GW, Hf_sv_GW, N_GW_new, O_GW_new and Si. Its charge has a uniform background, and its forces no correction for that. Each run began with a rough one in PBEsol, from neutral atoms, whose mismatch in charge can set off a BRMIX warning there. The form and spin that it starts from were the lowest at this charge in HSE06, in a search of many sites, shapes and spins in our DFT code, on an earlier build, in which this charge is stable for some Fermi levels. That leaves out states whose carrier spreads into the host's bands. Such a search misses a lower form in about 4% of cases. r²SCAN relaxed that start, and moved each light atom (H#2 and N#1) by ±0.02 Å along three axes. The other force constants began as the perfect supercell's in r²SCAN, with guessed springs for new bonds. Those that a local mode needs were then calculated, by further moves along it, until at least 95% of it lay along calculated moves. That analysis is by our own code. To compare methods, the screened hybrid HSE06 and the GGAs PBEsol and RPBE were each set to relax the defect in that cell, and to move it there along the highest of those modes, up to three (only the highest of a degenerate set), allowing for a small change in their shape. All keep that one lattice. Each method's own would change its values. A stretch's anharmonic levels solve Schrödinger's equation on r²SCAN's curve along that mode alone. That leaves out its coupling to bends, rotation and the neighbours' own motion, which matters most for H between two atoms or in a strong hydrogen bond. There is no dispersion term, spin–orbit coupling, temperature or zero-point expansion of the lattice.", "lab_check": "For modes of H, r²SCAN passed a check against 43 measured lines, mostly stretches, in Si, Ge, III–V and II–VI compounds and oxides. Taking the anharmonic fundamental where one is given, it was 3.3% off on average and 12% at worst, and its changes between defects in one host were 15% off, with the right sign in all 61 that were over 3%. Ten of those stretches have only a harmonic value, which was 5% too high on average. With the same anharmonic shifts, HSE06 was about 4% off (mostly too high), PBEsol 6% (mostly too low) and RPBE 3%. For modes of heavier atoms, r²SCAN passed a check against 45 measured lines in semiconductors, with none in an oxide. It found no mode for one. Its harmonic values of the rest were 2.0% off on average and 9% at worst, and its changes between defects in one host were 8% off, with the right sign in 269 of the 270 that were over 3%. HSE06 was about 2% off, and PBEsol and RPBE 3 to 4% too low. Over both H and heavier atoms, 45 isotope shifts were 4.6% off. Most of the measured lines were read in abstracts, reviews and tables, and no mode in a gap of the host's bands was among them.", "known_error": "In 95 defects in oxides, nitrides and other crystals with wide gaps, a cell of about twice this size changed local modes by 0.5% on average and 2.6% at most, but for one that relaxed otherwise. A 2×2×2 k-mesh changed those of about 120 defects by 0.2% on average and 3% at most. Harder PAW files at 950 eV changed 115 defects' modes by 0.5% on average and 7% at most. Moving every atom changed three defects' by at most 0.2%. A mode near a band's edge can count as local in one cell and not in another, and one can be missed if it's weakly localised, above all in a gap, or if it lies mostly on a displaced neighbour. Under 1,000 cm⁻¹ HSE06's values, which come from its forces, are now and then rough. ", "definitions": "A local mode here lies outside the perfect crystal's phonon bands (over 1% above their top, or in a gap and 2.5% clear of them), and has at least 30% of its kinetic energy on the light atoms and their neighbours. The defect's other atoms may have modes of their own, which are given apart, and only where they were calculated and lie over 2% above the bands. The point group is that of the atoms within about 3 Å of the defect, to 0.05 Å. Modes that it makes degenerate are given as one, at their mean, since the cell's shape and its k-points can split them, and can lower the point group too. Wavenumbers are harmonic unless they're called anharmonic, and are for each element's commonest isotope. Whether a mode shows in infrared absorption or Raman scattering isn't calculated. A light atom's force constants and own wavenumbers are with every other atom held, along its three principal axes, and aren't lines of a spectrum. Its quartiles are those of the wavenumbers among which its kinetic energy along that axis is shared once all atoms move. Inside the host's bands these are rough, since they rest mostly on the perfect crystal's force constants, and are no sharp lines. A small v is a vacancy.", "notes": ["HSE06 has no value for a mode that may mix strongly with others in that method, or that it found unstable."], "structure_in_r²SCAN": {"shape": "One N lies 0.89 Å from a 3-fold site of O, with 1 H at 1.03 Å, 1 O at 1.51 Å, 1 Si at 1.83 Å and 1 Hf at 2.21 Å. One H lies between the sites, with 1 N at 1.03 Å, 4 O at 1.94 to 2.17 Å and 1 Si at 2.29 Å. Those two atoms are 1.03 Å apart.", "point_group": "C1", "atoms_Å": {"N#1": "0.000 0.000 0.000", "H#2": "-0.205 -0.879 0.495", "O#3": "1.072 -0.526 -0.923", "Si#4": "-1.625 0.471 -0.692", "Hf#5": "1.822 0.662 1.052", "O#6": "-0.445 -2.735 -0.114"}, "largest_force_left_eV/Å": 0.008}, "electrons_in_r²SCAN": {"net_spin_μB": 0, "least_gap_within_one_spin_at_the_k_point_eV": 4.19, "energies_of_other_net_spins_above_it_unrelaxed_eV": {"2 μB": 4.23}}, "top_of_the_host's_phonon_bands_in_r²SCAN": "1117 cm⁻¹, from the force constants of a perfect cell of 180 sites. Those lack the long-range field of the longest longitudinal optical waves, which may lie higher, or in a gap. Without that field a gap among the optical bands can also close, and a mode in it then isn't listed.", "local_modes": [{"r²SCAN_wavenumber_cm⁻¹": 3284, "degeneracy": 1, "lies": "194% above the host's phonon bands", "motion": "It mainly stretches N#1–H#2.", "shares_of_its_kinetic_energy": {"H#2": 0.94, "N#1": 0.06}, "moves_for_a_longest_of_1": {"N#1": "0.01 0.06 -0.04", "H#2": "-0.19 -0.85 0.48"}, "changes_of_bonds_with_those_moves": {"N#1–H#2": 1.07}, "direction_of_H#2's_move": "61° from the c axis", "isotopes_in_r²SCAN": [{"change": "D in place of H at H#2", "wavenumber_cm⁻¹": 2395, "shift_cm⁻¹": -888.0, "ratio_of_H's_to_D's": 1.371}, {"change": "¹⁵N in place of ¹⁴N at N#1", "wavenumber_cm⁻¹": 3277, "shift_cm⁻¹": -6.7}], "anharmonic_in_r²SCAN": {"fundamental_cm⁻¹": 3118, "change_from_the_harmonic_%": -5.0, "first_overtone_cm⁻¹": 6063, "fundamental_with_D_cm⁻¹": 2308, "ratio_of_H's_to_D's": 1.351, "change_in_N#1–H#2_in_Å_and_energy_in_eV": ["-0.266 2.568", "-0.133 0.449", "0.000 0.000", "0.133 0.248", "0.266 0.756", "0.399 1.312", "0.532 1.827"]}, "by_method_cm⁻¹": {"r²SCAN": 3284, "HSE06": 3331, "PBEsol": 3105, "RPBE": 3214}, "methods'_range_as_%_of_their_mean": 7.0}, {"r²SCAN_wavenumber_cm⁻¹": 1436, "degeneracy": 1, "lies": "29% above the host's phonon bands", "motion": "H#2 moves across its bond to N#1: a bend, or wag.", "shares_of_its_kinetic_energy": {"H#2": 0.91, "N#1": 0.04, "O#3": 0.04}, "moves_for_a_longest_of_1": {"N#1": "0.04 -0.04 0.01", "H#2": "-0.85 0.37 0.38", "O#3": "0.02 0.03 -0.04"}, "direction_of_H#2's_move": "68° from the c axis", "isotopes_in_r²SCAN": [{"change": "D in place of H at H#2", "no_value": "It then mixes with other modes, or no longer counts as local."}, {"change": "¹⁵N in place of ¹⁴N at N#1", "wavenumber_cm⁻¹": 1434, "shift_cm⁻¹": -1.9}, {"change": "¹⁸O in place of ¹⁶O at O#3", "wavenumber_cm⁻¹": 1433, "shift_cm⁻¹": -3.1}], "by_method_cm⁻¹": {"r²SCAN": 1436, "HSE06": 1461, "PBEsol": 1363, "RPBE": 1383}, "methods'_range_as_%_of_their_mean": 6.9}, {"r²SCAN_wavenumber_cm⁻¹": 832, "degeneracy": 1, "lies": "in the gap between the host's phonon bands, from 681 to 877 cm⁻¹", "motion": "N#1 moves to and fro between O#3 and Si#4, lengthening one distance as it shortens the other: an asymmetric stretch.", "shares_of_its_kinetic_energy": {"N#1": 0.53, "O#3": 0.22, "H#2": 0.1, "Si#4": 0.06}, "moves_for_a_longest_of_1": {"N#1": "-0.55 0.25 0.09", "H#2": "-0.72 -0.17 -0.67", "O#3": "0.24 -0.19 -0.20", "Si#4": "0.13 -0.02 0.07"}, "changes_of_bonds_with_those_moves": {"N#1–O#3": 0.9, "N#1–Si#4": -0.67, "N#1–Hf#5": 0.34}, "direction_of_N#1's_move": "81° from the c axis", "isotopes_in_r²SCAN": [{"change": "D in place of H at H#2", "no_value": "It then mixes with other modes, or no longer counts as local."}, {"change": "¹⁵N in place of ¹⁴N at N#1", "wavenumber_cm⁻¹": 817, "shift_cm⁻¹": -15.1}, {"change": "¹⁸O in place of ¹⁶O at O#3", "wavenumber_cm⁻¹": 822, "shift_cm⁻¹": -9.6}], "by_method_cm⁻¹": {"r²SCAN": 832, "PBEsol": 831, "RPBE": 821}, "methods'_range_as_%_of_their_mean": 1.2}, {"r²SCAN_wavenumber_cm⁻¹": 739, "degeneracy": 1, "lies": "in the gap between the host's phonon bands, from 681 to 877 cm⁻¹", "shares_of_its_kinetic_energy": {"N#1": 0.44, "O#3": 0.37, "Si#4": 0.04, "H#2": 0.03}, "moves_for_a_longest_of_1": {"N#1": "0.30 0.09 0.95", "H#2": "0.61 -0.71 -0.32", "O#3": "0.27 0.44 -0.69", "Si#4": "-0.17 -0.01 -0.15", "O#6": "0.06 -0.05 -0.04"}, "changes_of_bonds_with_those_moves": {"N#1–O#3": 0.86, "N#1–Si#4": 0.81, "N#1–Hf#5": -0.75}, "direction_of_N#1's_move": "18° from the c axis", "isotopes_in_r²SCAN": [{"change": "D in place of H at H#2", "wavenumber_cm⁻¹": 724, "shift_cm⁻¹": -14.6, "ratio_of_H's_to_D's": 1.02}, {"change": "¹⁵N in place of ¹⁴N at N#1", "wavenumber_cm⁻¹": 729, "shift_cm⁻¹": -9.9}, {"change": "¹⁸O in place of ¹⁶O at O#3", "wavenumber_cm⁻¹": 724, "shift_cm⁻¹": -14.9}]}], "light_atoms_in_r²SCAN": [{"atom": "H#2", "neighbours_Å": {"N#1": 1.029}, "nearest_N_O_or_F_that_it_faces": "O#6, at 1.97 Å from it and 2.77 Å from N#1, with an angle of 133° at the H", "principal_axes": [{"axis": "-0.19 -0.85 0.49", "force_constant_eV/Å²": 37.5, "own_wavenumber_cm⁻¹": 3183, "quartiles_cm⁻¹": [3280, 3280, 3280]}, {"axis": "-0.86 0.39 0.34", "force_constant_eV/Å²": 7.09, "own_wavenumber_cm⁻¹": 1383, "quartiles_cm⁻¹": [1440, 1440, 1440]}, {"axis": "0.48 0.35 0.80", "force_constant_eV/Å²": 2.98, "own_wavenumber_cm⁻¹": 897, "quartiles_cm⁻¹": [830, 960, 990]}], "harmonic_zero_point_energy_saved_by_D_meV": 96}, {"atom": "N#1", "neighbours_Å": {"H#2": 1.029, "O#3": 1.509, "Si#4": 1.827, "Hf#5": 2.206}, "principal_axes": [{"axis": "-0.14 -0.84 0.52", "force_constant_eV/Å²": 48.8, "own_wavenumber_cm⁻¹": 973, "quartiles_cm⁻¹": [450, 530, 570]}, {"axis": "-0.98 0.05 -0.17", "force_constant_eV/Å²": 31.3, "own_wavenumber_cm⁻¹": 780, "quartiles_cm⁻¹": [610, 830, 830]}, {"axis": "-0.11 0.54 0.83", "force_constant_eV/Å²": 20.4, "own_wavenumber_cm⁻¹": 629, "quartiles_cm⁻¹": [350, 680, 740]}]}], "bonds_by_method_Å": {"H#2···O#6": {"r²SCAN": 1.968, "HSE06": 1.965, "PBEsol": 1.938, "RPBE": 1.966}, "N#1–H#2": {"r²SCAN": 1.029, "HSE06": 1.027, "PBEsol": 1.048, "RPBE": 1.035}}, "host_crystal": {"primitive_cell_Å": ["3.2906 3.2906 2.9854", "-3.2906 -3.2906 2.9854", "3.2906 -3.2906 -2.9854"], "supercell_matrices": {"96 sites": [[-2, 0, 0], [0, 0, -2], [-2, -2, -2]]}}, "run_times": ["r²SCAN relaxation, force constants and local modes, in VASP, in the small cell (97 atoms): 7,511 s on 16 vCPUs (AMD EPYC).", "HSE06 relaxation and displacements, in VASP, in the small cell (97 atoms): 5,663 s on 32 vCPUs (AMD EPYC).", "PBEsol relaxation and displacements, in VASP, in the small cell (97 atoms): 955 s on 16 vCPUs (AMD EPYC).", "RPBE relaxation and displacements, in VASP, in the small cell (97 atoms): 1,147 s on 16 vCPUs (AMD EPYC).", "r²SCAN single point at another spin, in VASP, in the small cell (97 atoms): 381 s on 16 vCPUs (AMD EPYC)."]}